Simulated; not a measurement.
{"series": "Adsorption of H2O on GaN(0001)", "what_changes": "how the surface is ended", "about": "These values are gathered from the members' own records, and the series may have further members that aren't given here. A pair of members is compared in the methods that have both. The methods disagree on it if two put it in opposite orders, each by more than any stated margin, and it's otherwise too close to tell if one is within that margin. Signs are counted likewise. A percentage is null where the mean size is within the margin. Agreement between methods doesn't show that they're right.", "quantities": [{"quantity": "adsorption energy, in eV", "methods_and_checks": ["Plane-wave PAW DFT, with one adsorbate in a periodic slab's cell. A learned potential proposed the poses, r²SCAN+rVV10 relaxed the best, and the other functionals took its lowest structure, which they relaxed again on metals and left as it was elsewhere, so another form may be lower in them. Each value is for the lowest structure found in which the adsorbate stays whole, counted from the clean slab and the free adsorbate, and is negative for binding. A member that reacted in every start, or in effect in its lowest structure, is missing. Reactions weren't searched for and no barrier was calculated, so a member with no remark on a lower product may be only metastable too. Members can also differ in their cell, as each one's coverage shows, and unlike surfaces in their slab's thickness and in how fully they're ended."], "members": [{"member": "GaN(0001), with three Cl for every four top Ga atoms", "note": "1.0 per nm²; O bonded to the surface's Ga at 1.93 Å, hydrogen-bonded; its class is unchecked against measurements; its own record has a doubt", "r²SCAN+rVV10": -1.04, "rev-vdW-DF2": -0.79, "RPBE-D3": -0.69, "HSE06-D3": -1.01, "ωB97M-V": -1.01}, {"member": "GaN(0001), with three F for every four top Ga atoms", "note": "1.0 per nm²; O bonded to the surface's Ga at 1.93 Å, hydrogen-bonded, with 2 Ga–F bonds of the slab opened; its class is unchecked against measurements", "r²SCAN+rVV10": -1.94, "rev-vdW-DF2": -1.67, "RPBE-D3": -1.57, "HSE06-D3": -1.9, "ωB97M-V": -1.85}, {"member": "GaN(0001), with H on three in four of the top Ga atoms", "note": "1.0 per nm²; O bonded to the surface's Ga at 2.04 Å; its class is unchecked against measurements", "r²SCAN+rVV10": -1.41, "rev-vdW-DF2": -1.18, "RPBE-D3": -1.09, "HSE06-D3": -1.34, "ωB97M-V": -1.4}, {"member": "GaN(0001), with NH₂ on three in four of the top Ga atoms and NH₃ on the rest", "note": "1.0 per nm²; hydrogen-bonded; its class is unchecked against measurements", "r²SCAN+rVV10": -0.37, "rev-vdW-DF2": -0.31, "RPBE-D3": -0.31, "HSE06-D3": -0.34, "ωB97M-V": -0.32}, {"member": "GaN(0001), with OH on three in four of the top Ga atoms and H₂O on the rest", "note": "1.0 per nm²; hydrogen-bonded, with 1 O–H bond of the slab opened; counted from a metastable form of the clean slab; its class is unchecked against measurements", "r²SCAN+rVV10": -0.82, "rev-vdW-DF2": -0.75, "RPBE-D3": -0.65, "HSE06-D3": -0.77, "ωB97M-V": -0.63}], "agreement": {"margin": 0.05, "all methods": {"on_each_member's_sign": {"agree": 5, "disagree": 0}, "on_each_pair's_order": {"agree": 9, "disagree": 0, "too_close_to_tell": 1}}, "rev-vdW-DF2 against r²SCAN+rVV10": {"on_each_member's_sign": {"agree": 5, "disagree": 0}, "on_each_pair's_order": {"agree": 9, "disagree": 0, "too_close_to_tell": 1}, "mean_difference": 0.176, "mean_absolute_difference_as_percent_of_the_mean_size": 15.8, "mean_absolute_difference_in_changes_between_members_as_percent_of_their_mean_size": 16.1}, "RPBE-D3 against r²SCAN+rVV10": {"on_each_member's_sign": {"agree": 5, "disagree": 0}, "on_each_pair's_order": {"agree": 9, "disagree": 0, "too_close_to_tell": 1}, "mean_difference": 0.254, "mean_absolute_difference_as_percent_of_the_mean_size": 22.8, "mean_absolute_difference_in_changes_between_members_as_percent_of_their_mean_size": 21.4}, "HSE06-D3 against r²SCAN+rVV10": {"on_each_member's_sign": {"agree": 5, "disagree": 0}, "on_each_pair's_order": {"agree": 10, "disagree": 0}, "mean_difference": 0.044, "mean_absolute_difference_as_percent_of_the_mean_size": 3.9, "mean_absolute_difference_in_changes_between_members_as_percent_of_their_mean_size": 2.7}, "ωB97M-V against r²SCAN+rVV10": {"on_each_member's_sign": {"agree": 5, "disagree": 0}, "on_each_pair's_order": {"agree": 10, "disagree": 0}, "mean_difference": 0.074, "mean_absolute_difference_as_percent_of_the_mean_size": 6.6, "mean_absolute_difference_in_changes_between_members_as_percent_of_their_mean_size": 11.3}}}]}